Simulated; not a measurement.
{"series": "Reactions of Ru(Me-amd)2(CO)2 in the gas: abstraction at C–H", "what_changes": "the other molecule", "about": "These values are gathered from the members' own records, and the series may have further members that aren't given here. A pair of members is compared in the methods that have both. The methods disagree on it if two put it in opposite orders, each by more than any stated margin, and it's otherwise too close to tell if one is within that margin. Signs are counted likewise. A percentage is null where the mean size is within the margin. Agreement between methods doesn't show that they're right.", "quantities": [{"quantity": "the reaction's enthalpy at 298 K, in kJ/mol", "methods_and_checks": ["Single points in def2-TZVPD in PySCF, on ωB97X-D3(BJ) structures (or in a few cases ωB97X-V's) that the learned potential OrbMol-v2 proposed, with harmonic thermal terms. Each is one reaction of free molecules in the gas, which was listed by rule, and the pair may react faster in another way. Against measurements on small molecules, ωB97M-V missed three of our five marks. Its reaction enthalpies are off by 7 kJ/mol on average (8%) in 27 cases with no transition metal, which passed, and by 20 (24%) in 14 with one, which missed. Its 16 rates of abstraction are off threefold on average, which passed. Its 12 other rates are off twentyfold, and their changes between like cases by 106%, which missed. The worst are its only two of transition metals: Ti(NMe2)4 with NH3 is ten million times too slow, for no known reason, and Fe(CO)4 with H2, which changes spin, 20,000 times too fast. Its 20 activation energies are off by 7 kJ/mol (42%), which missed. In that order CCSD(T), which lacks that Ti case, is off by 6%, 16%, elevenfold, eightfold and 21%. Four more cases have no calculated rate. Nearly all the rates are of silanes and germanes, and none is of Mo, W, Ru, Rh or Ir, nor of an exchange between centres, a silylation, an addition to an oxo or a transfer of O."], "members": [{"member": "Ru(Me-amd)2(CO)2 + CH3 → Ru(CH3NC(CH2)NCH3)(Me-amd)(CO)2 + CH4 (Me-amd is N,N'-dimethylacetamidinate, C4H9N2)", "ωB97M-V": -37.5, "PW6B95-D3(BJ)": -47.5, "PBE0-D3(BJ)": -42.9, "r²SCAN-D4": -48.2}, {"member": "Ru(Me-amd)2(CO)2 + CH3 → Ru(CH3NC(CH3)NCH2)(Me-amd)(CO)2 + CH4 (Me-amd is N,N'-dimethylacetamidinate, C4H9N2)", "ωB97M-V": -85.0, "PW6B95-D3(BJ)": -94.5, "PBE0-D3(BJ)": -87.4, "r²SCAN-D4": -86.6}, {"member": "Ru(Me-amd)2(CO)2 + H → Ru(CH3NC(CH2)NCH3)(Me-amd)(CO)2 + H2 (Me-amd is N,N'-dimethylacetamidinate, C4H9N2)", "ωB97M-V": -29.9, "PW6B95-D3(BJ)": -39.3, "PBE0-D3(BJ)": -31.8, "r²SCAN-D4": -57.0}, {"member": "Ru(Me-amd)2(CO)2 + H → Ru(CH3NC(CH3)NCH2)(Me-amd)(CO)2 + H2 (Me-amd is N,N'-dimethylacetamidinate, C4H9N2)", "ωB97M-V": -77.4, "PW6B95-D3(BJ)": -86.3, "PBE0-D3(BJ)": -76.3, "r²SCAN-D4": -95.5}, {"member": "Ru(Me-amd)2(CO)2 + OH → Ru(CH3NC(CH2)NCH3)(Me-amd)(CO)2 + H2O (Me-amd is N,N'-dimethylacetamidinate, C4H9N2)", "ωB97M-V": -88.4, "PW6B95-D3(BJ)": -94.7, "PBE0-D3(BJ)": -94.7, "r²SCAN-D4": -106.6}, {"member": "Ru(Me-amd)2(CO)2 + OH → Ru(CH3NC(CH3)NCH2)(Me-amd)(CO)2 + H2O (Me-amd is N,N'-dimethylacetamidinate, C4H9N2)", "ωB97M-V": -135.8, "PW6B95-D3(BJ)": -141.7, "PBE0-D3(BJ)": -139.2, "r²SCAN-D4": -145.1}], "agreement": {"margin": 4.0, "all methods": {"on_each_member's_sign": {"agree": 6, "disagree": 0}, "on_each_pair's_order": {"agree": 12, "disagree": 2, "too_close_to_tell": 1}}, "PW6B95-D3(BJ) against ωB97M-V": {"on_each_member's_sign": {"agree": 6, "disagree": 0}, "on_each_pair's_order": {"agree": 14, "disagree": 0, "too_close_to_tell": 1}, "mean_difference": -8.33, "mean_absolute_difference_as_percent_of_the_mean_size": 11.0, "mean_absolute_difference_in_changes_between_members_as_percent_of_their_mean_size": 4.4}, "PBE0-D3(BJ) against ωB97M-V": {"on_each_member's_sign": {"agree": 6, "disagree": 0}, "on_each_pair's_order": {"agree": 14, "disagree": 0, "too_close_to_tell": 1}, "mean_difference": -3.05, "mean_absolute_difference_as_percent_of_the_mean_size": 4.5, "mean_absolute_difference_in_changes_between_members_as_percent_of_their_mean_size": 7.0}, "r²SCAN-D4 against ωB97M-V": {"on_each_member's_sign": {"agree": 6, "disagree": 0}, "on_each_pair's_order": {"agree": 12, "disagree": 2, "too_close_to_tell": 1}, "mean_difference": -14.2, "mean_absolute_difference_as_percent_of_the_mean_size": 18.7, "mean_absolute_difference_in_changes_between_members_as_percent_of_their_mean_size": 23.4}}}, {"quantity": "the enthalpy of the fastest path's highest saddle over the free reactants at 298 K, in kJ/mol", "methods_and_checks": ["Single points in def2-TZVPD in PySCF, on ωB97X-D3(BJ) structures (or in a few cases ωB97X-V's) that the learned potential OrbMol-v2 proposed, with harmonic thermal terms. Each is one reaction of free molecules in the gas, which was listed by rule, and the pair may react faster in another way. Against measurements on small molecules, ωB97M-V missed three of our five marks. Its reaction enthalpies are off by 7 kJ/mol on average (8%) in 27 cases with no transition metal, which passed, and by 20 (24%) in 14 with one, which missed. Its 16 rates of abstraction are off threefold on average, which passed. Its 12 other rates are off twentyfold, and their changes between like cases by 106%, which missed. The worst are its only two of transition metals: Ti(NMe2)4 with NH3 is ten million times too slow, for no known reason, and Fe(CO)4 with H2, which changes spin, 20,000 times too fast. Its 20 activation energies are off by 7 kJ/mol (42%), which missed. In that order CCSD(T), which lacks that Ti case, is off by 6%, 16%, elevenfold, eightfold and 21%. Four more cases have no calculated rate. Nearly all the rates are of silanes and germanes, and none is of Mo, W, Ru, Rh or Ir, nor of an exchange between centres, a silylation, an addition to an oxo or a transfer of O."], "members": [{"member": "Ru(Me-amd)2(CO)2 + CH3 → Ru(CH3NC(CH2)NCH3)(Me-amd)(CO)2 + CH4 (Me-amd is N,N'-dimethylacetamidinate, C4H9N2)", "ωB97M-V": 42.5, "PW6B95-D3(BJ)": 31.7, "PBE0-D3(BJ)": 26.4, "r²SCAN-D4": 23.5}, {"member": "Ru(Me-amd)2(CO)2 + CH3 → Ru(CH3NC(CH3)NCH2)(Me-amd)(CO)2 + CH4 (Me-amd is N,N'-dimethylacetamidinate, C4H9N2)", "ωB97M-V": 30.3, "PW6B95-D3(BJ)": 16.4, "PBE0-D3(BJ)": 11.5, "r²SCAN-D4": 10.4}, {"member": "Ru(Me-amd)2(CO)2 + H → Ru(CH3NC(CH2)NCH3)(Me-amd)(CO)2 + H2 (Me-amd is N,N'-dimethylacetamidinate, C4H9N2)", "ωB97M-V": 31.5, "PW6B95-D3(BJ)": 20.7, "PBE0-D3(BJ)": 16.3, "r²SCAN-D4": -2.6}, {"member": "Ru(Me-amd)2(CO)2 + H → Ru(CH3NC(CH3)NCH2)(Me-amd)(CO)2 + H2 (Me-amd is N,N'-dimethylacetamidinate, C4H9N2)", "ωB97M-V": 7.0, "PW6B95-D3(BJ)": -5.9, "PBE0-D3(BJ)": -10.3, "r²SCAN-D4": -26.8}, {"member": "Ru(Me-amd)2(CO)2 + OH → Ru(CH3NC(CH2)NCH3)(Me-amd)(CO)2 + H2O (Me-amd is N,N'-dimethylacetamidinate, C4H9N2)", "ωB97M-V": -1.0, "PW6B95-D3(BJ)": -13.2, "PBE0-D3(BJ)": -18.2, "r²SCAN-D4": -37.0}], "agreement": {"margin": 4.0, "all methods": {"on_each_member's_sign": {"agree": 2, "disagree": 1, "too_close_to_tell": 2}, "on_each_pair's_order": {"agree": 9, "disagree": 1}}, "PW6B95-D3(BJ) against ωB97M-V": {"on_each_member's_sign": {"agree": 3, "disagree": 1, "too_close_to_tell": 1}, "on_each_pair's_order": {"agree": 9, "disagree": 0, "too_close_to_tell": 1}, "mean_difference": -12.1, "mean_absolute_difference_as_percent_of_the_mean_size": 54.0, "mean_absolute_difference_in_changes_between_members_as_percent_of_their_mean_size": 7.4}, "PBE0-D3(BJ) against ωB97M-V": {"on_each_member's_sign": {"agree": 3, "disagree": 1, "too_close_to_tell": 1}, "on_each_pair's_order": {"agree": 9, "disagree": 0, "too_close_to_tell": 1}, "mean_difference": -16.9, "mean_absolute_difference_as_percent_of_the_mean_size": 75.3, "mean_absolute_difference_in_changes_between_members_as_percent_of_their_mean_size": 7.5}, "r²SCAN-D4 against ωB97M-V": {"on_each_member's_sign": {"agree": 2, "disagree": 1, "too_close_to_tell": 2}, "on_each_pair's_order": {"agree": 9, "disagree": 0, "too_close_to_tell": 1}, "mean_difference": -28.6, "mean_absolute_difference_as_percent_of_the_mean_size": 127.2, "mean_absolute_difference_in_changes_between_members_as_percent_of_their_mean_size": 43.2}}}]}